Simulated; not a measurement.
{"material": "amorphous Mg₅₅Si₃₂Al₁₃ oxide", "family": "silicate, aluminate and oxynitride glasses", "design": {"Al": 13, "Mg": 55, "Sr": 0, "La": 0, "Y": 0, "Sc": 0, "Ta": 0, "Ti": 0, "nitrogen": 0}, "nominal_atomic_percent": {"Mg": 23.06, "Si": 13.42, "Al": 5.45, "O": 58.07}, "method": "One small cell of this glass, which a learned potential quenched from the melt. r²SCAN in the DFT code relaxed the atoms without spin, in a cell whose volume the potential had set, and HSE06 was run on the result. A gap lies between a cell's highest filled and lowest empty levels at Γ, so tail and defect states count. The formation energy is from the elements' crystals and O₂ and N₂ molecules, with no correction. The quench is many orders of magnitude faster than any real melt's, and the glass has no hydrogen or pores, so a deposited film may be denser or lighter. This composition may crystallise or unmix when it is really melted.", "check_against_measurements": "None of these values has been checked against measurements.", "atoms_in_the_cell": {"Al": 4, "Mg": 19, "O": 47, "Si": 11}, "shows_crystalline_order": false, "formation_energy_ev_per_atom": -2.928, "r2scan_gap_ev": 4.174, "hse06_gap_ev": 5.252, "relaxation": {"converged": true, "steps": 6, "energy_change_ev": -0.065, "largest_force_left_ev_per_angstrom": 0.05}, "structure_from_the_learned_potential": {"cubic_cell_side_angstrom": 9.952, "positions_angstrom": {"Al": [[4.864, 6.498, 3.473], [0.935, 1.665, 0.187], [7.927, 8.259, 6.544], [2.192, 5.862, 1.56]], "Mg": [[5.967, 9.429, 5.28], [0.436, 3.744, 2.198], [7.569, 6.129, 9.38], [1.572, 1.03, 2.847], [2.855, 8.535, 1.492], [5.023, 7.437, 7.977], [1.901, 8.575, 4.674], [6.793, 8.703, 0.605], [4.9, 2.303, 4.849], [9.791, 5.848, 4.419], [2.636, 4.223, 4.207], [1.986, 2.855, 7.245], [9.53, 6.543, 1.622], [5.026, 5.741, 0.756], [7.777, 3.856, 6.915], [6.454, 2.471, 9.94], [0.367, 8.622, 9.843], [0.599, 0.12, 7.198], [3.774, 0.561, 9.78]], "O": [[4.751, 0.775, 6.212], [9.613, 1.92, 1.638], [3.34, 3.606, 5.998], [1.403, 5.302, 3.064], [9.747, 0.695, 9.133], [1.381, 7.385, 1.117], [2.839, 1.35, 8.106], [4.791, 9.405, 1.355], [3.908, 3.121, 3.106], [1.206, 6.918, 5.55], [5.94, 3.853, 5.907], [8.609, 1.919, 4.153], [3.722, 6.765, 2.129], [8.704, 4.752, 8.583], [2.327, 9.631, 6.201], [0.44, 9.598, 3.787], [5.905, 7.127, 9.702], [9.241, 4.138, 5.448], [5.525, 0.762, 3.722], [6.678, 4.499, 0.486], [0.788, 8.185, 7.965], [7.981, 9.043, 4.953], [0.621, 5.048, 0.586], [1.11, 2.769, 3.956], [8.077, 9.898, 2.498], [1.864, 0.139, 0.63], [0.928, 3.096, 8.948], [9.074, 7.384, 3.312], [6.035, 5.368, 2.734], [1.092, 5.519, 7.86], [8.387, 9.724, 7.387], [5.288, 8.194, 3.74], [8.559, 7.617, 0.31], [4.167, 5.645, 4.816], [7.127, 2.662, 2.139], [0.402, 1.921, 6.343], [6.249, 8.028, 6.644], [7.123, 0.508, 9.789], [8.903, 6.823, 6.705], [3.057, 9.566, 3.254], [7.629, 2.311, 8.176], [2.029, 2.515, 1.434], [8.646, 4.801, 2.44], [4.56, 5.591, 7.524], [4.055, 9.124, 8.313], [4.554, 2.262, 0.542], [3.387, 4.628, 0.903]], "Si": [[0.304, 4.606, 8.992], [8.312, 1.58, 2.59], [8.169, 0.841, 8.589], [4.578, 4.748, 6.178], [3.547, 0.204, 7.138], [8.906, 8.947, 3.639], [7.146, 4.367, 2.063], [9.814, 2.665, 5.019], [3.569, 3.107, 1.512], [4.703, 9.565, 2.982], [0.571, 6.874, 7.056]]}}, "structure_relaxed_by_dft": {"cubic_cell_side_angstrom": 9.952, "positions_angstrom": {"Al": [[4.88, 6.488, 3.467], [0.919, 1.662, 0.185], [7.922, 8.249, 6.532], [2.19, 5.861, 1.556]], "Mg": [[5.962, 9.433, 5.305], [0.438, 3.755, 2.202], [7.556, 6.139, 9.389], [1.592, 1.024, 2.857], [2.851, 8.533, 1.499], [5.002, 7.439, 7.971], [1.924, 8.59, 4.686], [6.773, 8.691, 0.582], [4.879, 2.288, 4.884], [9.768, 5.883, 4.477], [2.644, 4.239, 4.209], [1.992, 2.884, 7.269], [9.52, 6.558, 1.636], [5.021, 5.728, 0.745], [7.792, 3.836, 6.901], [6.448, 2.46, 9.93], [0.355, 8.615, 9.837], [0.621, 0.131, 7.222], [3.78, 0.559, 9.788]], "O": [[4.745, 0.778, 6.243], [9.61, 1.934, 1.644], [3.348, 3.605, 5.993], [1.397, 5.302, 3.064], [9.739, 0.684, 9.14], [1.379, 7.384, 1.115], [2.819, 1.356, 8.122], [4.792, 9.388, 1.366], [3.897, 3.139, 3.093], [1.259, 6.919, 5.556], [5.945, 3.839, 5.913], [8.631, 1.928, 4.152], [3.729, 6.753, 2.122], [8.677, 4.78, 8.558], [2.33, 9.635, 6.216], [0.444, 9.604, 3.795], [5.888, 7.116, 9.692], [9.263, 4.128, 5.441], [5.511, 0.764, 3.743], [6.67, 4.478, 0.466], [0.806, 8.186, 7.969], [7.971, 9.073, 4.959], [0.592, 5.057, 0.575], [1.126, 2.771, 3.949], [8.093, 9.899, 2.496], [1.858, 0.138, 0.655], [0.882, 3.1, 8.935], [9.071, 7.394, 3.331], [6.041, 5.367, 2.703], [1.086, 5.507, 7.849], [8.391, 9.696, 7.404], [5.298, 8.189, 3.752], [8.547, 7.622, 0.313], [4.19, 5.639, 4.815], [7.123, 2.648, 2.122], [0.423, 1.914, 6.338], [6.245, 8.011, 6.642], [7.102, 0.498, 9.767], [8.937, 6.83, 6.646], [3.072, 9.552, 3.262], [7.629, 2.297, 8.155], [2.019, 2.529, 1.419], [8.637, 4.797, 2.428], [4.591, 5.581, 7.521], [4.047, 9.134, 8.319], [4.547, 2.262, 0.542], [3.38, 4.628, 0.875]], "Si": [[0.273, 4.616, 8.986], [8.315, 1.584, 2.592], [8.161, 0.832, 8.581], [4.593, 4.741, 6.179], [3.534, 0.216, 7.159], [8.909, 8.963, 3.654], [7.145, 4.357, 2.037], [9.844, 2.662, 5.015], [3.557, 3.115, 1.5], [4.718, 9.557, 2.99], [0.597, 6.884, 7.049]]}}, "run_times": ["a learned potential's quench at 7 K/ps in LAMMPS, 4 melts to a run, 4 runs (398 to 403 atoms): 3,314 to 5,033 s each on 4 vCPUs (AMD EPYC, Intel Xeon).", "a learned potential's quench of 6 small cells in LAMMPS (81 atoms): 218 s on 4 vCPUs (AMD EPYC).", "r²SCAN relaxation, 6 runs (79 to 81 atoms): 14 to 53 s each on 16 vCPUs (AMD EPYC, Intel Xeon).", "r²SCAN single point, 6 runs (79 to 81 atoms): 5 to 16 s each on 16 vCPUs (AMD EPYC, Intel Xeon).", "HSE06 single point, 6 runs (79 to 81 atoms): 11 to 43 s each on 16 vCPUs (AMD EPYC, Intel Xeon)."]}